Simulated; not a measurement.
{"material": "P6₃/mmc Hf(10-11) on I4₁22 CdAs₂(110)", "family": "metals on semiconductors and insulators", "design": {"substrate": "CdAs2", "film": "Hf", "fit": 1}, "method": "One abrupt interface between two stoichiometric slabs in vacuum, at 0 K, with the film strained to the substrate. Indices are on the axes of each space group's standard setting. Each crystal was relaxed beforehand in r²SCAN+rVV10 in VASP. The learned potential PET-MAD ranked its faces and endings, and with D3 chose the arrangement, and but for magnetic metals and some other magnets set the film's thinning and inner displacements and each slab's far face, which DFT holds as they are. r²SCAN+rVV10 in our DFT code (PAW, 480 eV, dipole correction) relaxed up to 6 Å on each side of the interface, and the same atoms of each slab alone, for up to three pairs of endings. The values are those of the pair with the highest work of separation less the cost of its two cuts, which is the potential's less what the bare slabs gain in DFT. Band edges are those of the unstrained bulk crystals in HSE06, plus any spin–orbit shift from r²SCAN in VASP, lined up by the atoms' potentials in each slab's middle, and followed to the interface along any field there.", "check_against_measurements": {"summary": "The barriers were compared with published measurements on 249 pairs, whatever face was measured and with a pair's two barriers related by its measured gap, and were 0.45 eV off for electrons and 0.53 for holes (root mean square), with the largest misses on wide gaps. Their differences between two substrates under one metal beat predicting none, though for electrons only narrowly without the gaps of over 5 eV, but those between two metals on one substrate didn't: they were 0.44 eV off against 0.38, though 70% of those measured at 0.2 eV or more had the right sign. The works were compared with those of 62 pairs, mostly from liquid drops on ceramics or glass and then raised by 28% (the median by which the solid metals' calculated surface energies exceed their liquids' measured surface tensions), and were 0.76 J/m² too high on average, most of all on nitrides, SiC and diamond, and their differences were worse than predicting none (1.04 against 0.54 J/m²). The dipole is unchecked. Where two metals' barriers were calculated to differ by 0.65 eV or more, the measured difference was typically a third of that, so a ranking of metals is the calculation's, and may not hold in real contacts. The 25 electron barriers that were calculated at 0.6 eV or less, with 1.5 eV or more for holes, were 0.5 eV too low on average. About a fifth of the library was added after this comparison: most of its magnets, ordered alloys and semimetals, every crystal of over 24 atoms, and those with Pr, Nd or a noble gas. Eleven electron barriers with those metals, seven of them Cr's, were then 0.77 eV off, or 0.43 without Cr on BN, which was 2.2 eV too low. Three more were stopped unfinished.", "properties": {"electron barrier": {"bar": "missed, with an error in a change of substrate of 0.63 eV, against a bar of 0.40 and 1.31 for predicting no change", "least_change_taken_as_resolved": "0.65 eV"}, "hole barrier": {"bar": "missed, with an error in a change of substrate of 0.80 eV, against a bar of 0.40 and 1.71 for predicting no change", "least_change_taken_as_resolved": "0.8 eV"}}, "failed": {"a barrier's change between two metals on one substrate": "an error of 0.44 eV, against a bar of 0.40 and 0.38 for predicting no change", "work of separation": "an error in a change of 1.04 J/m², against a bar of 0.45 and 0.54 for predicting no change"}}, "known_limit": "Against measurements of liquid metals on crystals with a gap, this method's works of separation did worse than predicting no change. They are those of ideal, clean faces, and can be many times the measured ones, above all on diamond, SiC and nitrides. Our DFT code often warns that a k-mesh, which is shifted off Γ, lacks the crystal's symmetry. For 107 bulk crystals with that warning, the HSE06 gaps were within 0.1 eV of VASP's. Its effect on the slabs is untested.", "warnings": ["Nothing tests how far the two crystals would react in time, or whether this interface could be grown. Other faces, endings or oxygen contents can give very different values."], "caution": "Some of these results are doubtful; see the notes after them.", "substrate": {"formula": "CdAs2", "space_group": "I4_122", "lattice_lengths_A": [7.997, 7.997, 4.701], "face": "(110)", "cells_in_the_ending": 2, "outer_planes_before_relaxing": "Cd, As₄ at 1.8 Å, Cd₂ at 2.8 Å", "on_the_relaxed_bare_face": "each element's outermost atom lies at a depth of 0.0 Å for Cd and 1.0 Å for As", "hse06_gap_eV": 0.91, "r2scan_rvv10_gap_without_spin_orbit_coupling_eV": 0.6, "spin_orbit_coupling_included": true, "bare_ionisation_energy_eV": 4.53, "bare_electron_affinity_eV": 3.62}, "film": {"formula": "Hf", "space_group": "P6_3/mmc", "lattice_lengths_A": [3.183, 3.183, 5.022], "face": "(10-11)", "cells_in_the_ending": 1, "outer_planes_before_relaxing": "Hf, Hf at 0.4 Å, Hf at 2.4 Å, Hf at 2.8 Å", "note": "The lattice lengths are the unstrained crystal's, and the bare levels the strained film's.", "bare_work_function_eV": 4.12}, "fit": "6 cells of Hf(10-11) on 4 of CdAs₂(110), with [1-210] along [001], in 106.3 Å² and 156 atoms; the film is strained by −1.3% and −1.5% in the plane and +1.2% along its normal", "values": {"electron_barrier_eV": 0.17, "hole_barrier_eV": 0.74, "work_of_separation_J_per_m2": 3.0, "shortest_distance_across_A": 2.58, "interface_dipole_eV": 0.33}, "standard_errors": {"electron_barrier_eV": 0.2, "hole_barrier_eV": 0.2, "interface_dipole_eV": 0.2}, "definitions": {"electron_barrier_eV": "The substrate's conduction edge less the Fermi level.", "hole_barrier_eV": "The Fermi level less the substrate's valence edge.", "work_of_separation_J_per_m2": "The energy to part the interface into two relaxed slabs, with the film still strained.", "shortest_distance_across_A": "The shortest distance between an atom of the substrate and one of the film.", "interface_dipole_eV": "How far joining raises the film's levels against the substrate's, from where a common vacuum level puts them.", "standard_errors": "Rough allowances for tied endings, a field in a slab, charge in r²SCAN's bands or a semimetal's gap on the k-mesh. They aren't statistical, and leave out the method's own error."}, "search": ["the learned potential PET-MAD, with D3's dispersion, relaxed 32 placings, and has a work of separation of 3.12 J/m² for this one", "CdAs₂(110) is made neutral by a partly filled outer plane, and ends, before relaxing and in 2 cells of its face, in Cd, As₄ at 1.8 Å, Cd₂ at 2.8 Å", "Hf ends, before relaxing and in one cell of its face, in Hf, Hf at 0.4 Å, Hf at 2.4 Å, Hf at 2.8 Å"], "other_endings": [], "bonding": "shortest distance across 2.58 Å (Hf–As, the film's atom first); contacts within 1.17 times their covalent radii and 0.7 Å of both atoms' shortest: Hf–As 25.4 per nm² at 2.58–3.36 Å, Hf–Cd 6.6 per nm² at 2.96–3.38 Å", "structure": {"cell_A": [[9.402, 0.0, 0.0], [0.0, 11.309, 0.0], [0.0, 0.0, 46.08]], "symbols": "Cd As As As As Cd Cd As As As As Cd Cd As As As As Cd Cd As As As As Cd Cd As As As As Cd Cd As As As As Cd Cd As As As As Cd Cd As As As As Cd Cd As As As As Cd Cd As As As As Cd Cd As As As As Cd Cd As As As As Cd Cd As As As As Cd Cd As As As As Cd Cd As As As As Cd Cd As As As As Cd Hf Hf Hf Hf Hf Hf Hf Hf Hf Hf Hf Hf Hf Hf Hf Hf Hf Hf Hf Hf Hf Hf Hf Hf Hf Hf Hf Hf Hf Hf Hf Hf Hf Hf Hf Hf Hf Hf Hf Hf Hf Hf Hf Hf Hf Hf Hf Hf Hf Hf Hf Hf Hf Hf Hf Hf Hf Hf Hf Hf", "substrate_atoms": 96, "positions_from_the_learned_potential_A": [[4.72, 11.26, 6.58], [1.86, 1.12, 8.05], [0.64, 4.64, 7.92], [4.06, 6.67, 7.91], [2.84, 10.19, 8.06], [3.63, 3.0, 9.09], [1.07, 8.3, 9.1], [1.73, 4.6, 10.09], [0.58, 1.07, 10.12], [4.13, 10.23, 10.13], [2.97, 6.7, 10.09], [2.35, 0.0, 11.87], [4.7, 5.65, 11.87], [4.11, 1.07, 13.62], [2.94, 4.58, 13.62], [1.76, 6.73, 13.62], [0.59, 10.24, 13.62], [1.18, 2.83, 14.69], [3.53, 8.48, 14.69], [4.11, 4.58, 15.77], [2.94, 1.07, 15.77], [1.76, 10.24, 15.77], [0.59, 6.73, 15.77], [4.7, 0.0, 17.52], [2.35, 5.65, 17.52], [1.76, 1.07, 19.28], [0.59, 4.58, 19.28], [4.11, 6.73, 19.28], [2.94, 10.24, 19.28], [3.53, 2.83, 20.35], [1.18, 8.48, 20.35], [1.76, 4.58, 21.42], [0.59, 1.07, 21.42], [4.11, 10.24, 21.42], [2.94, 6.73, 21.42], [2.28, 11.23, 23.31], [4.58, 5.51, 23.09], [3.81, 1.18, 25.26], [3.08, 4.69, 25.11], [1.88, 6.83, 24.89], [0.48, 10.3, 25.35], [1.24, 2.86, 25.37], [4.18, 8.07, 25.18], [4.39, 4.75, 27.45], [3.6, 1.36, 27.94], [1.01, 10.1, 27.83], [8.09, 7.0, 27.99], [1.48, 6.9, 27.42], [0.02, 11.26, 6.58], [6.56, 1.12, 8.05], [5.34, 4.64, 7.92], [8.76, 6.67, 7.91], [7.54, 10.19, 8.06], [8.33, 3.0, 9.09], [5.77, 8.3, 9.1], [6.44, 4.6, 10.09], [5.28, 1.07, 10.12], [8.83, 10.23, 10.13], [7.67, 6.7, 10.09], [7.05, 0.0, 11.87], [9.4, 5.65, 11.87], [8.81, 1.07, 13.62], [7.64, 4.58, 13.62], [6.46, 6.73, 13.62], [5.29, 10.24, 13.62], [5.88, 2.83, 14.69], [8.23, 8.48, 14.69], [8.81, 4.58, 15.77], [7.64, 1.07, 15.77], [6.46, 10.24, 15.77], [5.29, 6.73, 15.77], [9.4, 0.0, 17.52], [7.05, 5.65, 17.52], [6.46, 1.07, 19.28], [5.29, 4.58, 19.28], [8.81, 6.73, 19.28], [7.64, 10.24, 19.28], [8.23, 2.83, 20.35], [5.88, 8.48, 20.35], [6.46, 4.58, 21.42], [5.29, 1.07, 21.42], [8.81, 10.24, 21.42], [7.64, 6.73, 21.42], [7.06, 11.3, 23.26], [0.09, 5.75, 23.19], [8.7, 1.12, 25.17], [7.44, 4.78, 24.61], [6.49, 7.04, 24.21], [5.21, 10.51, 25.13], [5.62, 2.93, 24.54], [7.95, 8.54, 25.77], [0.66, 4.09, 27.7], [7.36, 1.41, 27.39], [6.39, 10.44, 27.37], [4.63, 7.23, 27.76], [7.37, 4.53, 27.13], [6.7, 0.56, 39.5], [6.7, 3.64, 39.16], [5.14, 1.81, 37.22], [5.13, 4.84, 36.77], [6.7, 3.09, 34.7], [5.13, 0.47, 34.33], [5.12, 4.37, 32.16], [6.73, 1.74, 31.78], [5.03, 11.31, 29.73], [5.43, 3.01, 29.15], [8.27, 6.21, 39.5], [8.26, 9.3, 39.16], [6.7, 7.47, 37.22], [6.7, 10.5, 36.77], [8.27, 8.75, 34.7], [6.7, 6.12, 34.33], [6.75, 10.04, 32.13], [8.24, 7.37, 32.03], [6.75, 5.68, 29.88], [6.27, 8.64, 29.34], [3.57, 0.56, 39.5], [3.56, 3.64, 39.16], [2.0, 1.81, 37.22], [2.0, 4.84, 36.77], [3.57, 3.09, 34.7], [2.0, 0.47, 34.33], [1.99, 4.4, 32.28], [3.59, 1.77, 31.9], [1.97, 0.15, 29.84], [2.29, 3.1, 29.46], [5.13, 6.21, 39.5], [5.13, 9.3, 39.16], [3.57, 7.47, 37.22], [3.56, 10.5, 36.77], [5.13, 8.75, 34.7], [3.57, 6.12, 34.33], [3.58, 10.07, 32.19], [5.1, 7.43, 31.92], [3.58, 5.78, 29.89], [3.08, 8.75, 29.4], [0.43, 0.56, 39.5], [0.43, 3.64, 39.16], [8.27, 1.81, 37.22], [8.27, 4.84, 36.77], [0.43, 3.09, 34.7], [8.27, 0.47, 34.33], [8.26, 4.35, 32.28], [0.44, 1.76, 31.84], [8.24, 11.3, 29.63], [8.45, 2.96, 29.5], [2.0, 6.21, 39.5], [1.99, 9.3, 39.16], [0.43, 7.47, 37.22], [0.43, 10.5, 36.77], [2.0, 8.75, 34.7], [0.43, 6.12, 34.33], [0.44, 10.08, 32.24], [1.95, 7.46, 31.91], [0.47, 5.65, 29.94], [9.34, 8.56, 29.66]], "relaxed_positions_A": [[4.72, 11.26, 6.58], [1.86, 1.12, 8.05], [0.64, 4.64, 7.92], [4.06, 6.67, 7.91], [2.84, 10.19, 8.06], [3.63, 3.0, 9.09], [1.07, 8.3, 9.1], [1.73, 4.6, 10.09], [0.58, 1.07, 10.12], [4.13, 10.23, 10.13], [2.97, 6.7, 10.09], [2.35, 0.0, 11.87], [4.7, 5.65, 11.87], [4.11, 1.07, 13.62], [2.94, 4.58, 13.62], [1.76, 6.73, 13.62], [0.59, 10.24, 13.62], [1.18, 2.83, 14.69], [3.53, 8.48, 14.69], [4.11, 4.58, 15.77], [2.94, 1.07, 15.77], [1.76, 10.24, 15.77], [0.59, 6.73, 15.77], [4.7, 0.0, 17.52], [2.35, 5.65, 17.52], [1.76, 1.07, 19.28], [0.59, 4.58, 19.28], [4.11, 6.73, 19.28], [2.94, 10.24, 19.28], [3.53, 2.83, 20.35], [1.18, 8.48, 20.35], [1.76, 4.58, 21.42], [0.59, 1.07, 21.42], [4.11, 10.24, 21.42], [2.94, 6.73, 21.42], [2.31, 11.31, 23.27], [4.59, 5.46, 23.07], [3.78, 1.2, 25.3], [3.04, 4.72, 25.1], [1.85, 6.86, 24.91], [0.49, 10.26, 25.33], [1.2, 2.87, 25.38], [4.18, 8.06, 25.15], [4.35, 4.76, 27.45], [3.57, 1.4, 27.96], [0.97, 10.19, 27.79], [8.07, 7.04, 28.0], [1.48, 6.86, 27.47], [0.02, 11.26, 6.58], [6.56, 1.12, 8.05], [5.34, 4.64, 7.92], [8.76, 6.67, 7.91], [7.54, 10.19, 8.06], [8.33, 3.0, 9.09], [5.77, 8.3, 9.1], [6.44, 4.6, 10.09], [5.28, 1.07, 10.12], [8.83, 10.23, 10.13], [7.67, 6.7, 10.09], [7.05, 0.0, 11.87], [9.4, 5.65, 11.87], [8.81, 1.07, 13.62], [7.64, 4.58, 13.62], [6.46, 6.73, 13.62], [5.29, 10.24, 13.62], [5.88, 2.83, 14.69], [8.23, 8.48, 14.69], [8.81, 4.58, 15.77], [7.64, 1.07, 15.77], [6.46, 10.24, 15.77], [5.29, 6.73, 15.77], [9.4, 0.0, 17.52], [7.05, 5.65, 17.52], [6.46, 1.07, 19.28], [5.29, 4.58, 19.28], [8.81, 6.73, 19.28], [7.64, 10.24, 19.28], [8.23, 2.83, 20.35], [5.88, 8.48, 20.35], [6.46, 4.58, 21.42], [5.29, 1.07, 21.42], [8.81, 10.24, 21.42], [7.64, 6.73, 21.42], [7.04, 11.29, 23.25], [0.08, 5.7, 23.18], [8.72, 1.08, 25.14], [7.45, 4.81, 24.69], [6.49, 7.05, 24.18], [5.18, 10.52, 25.15], [5.64, 2.92, 24.64], [7.91, 8.56, 25.78], [0.63, 4.06, 27.72], [7.4, 1.42, 27.34], [6.29, 10.49, 27.41], [4.65, 7.22, 27.77], [7.31, 4.51, 27.2], [6.7, 0.58, 39.51], [6.7, 3.66, 39.16], [5.14, 1.83, 37.23], [5.14, 4.86, 36.78], [6.71, 3.11, 34.71], [5.14, 0.49, 34.33], [5.14, 4.37, 32.18], [6.73, 1.76, 31.83], [5.01, 11.33, 29.72], [5.4, 3.05, 29.23], [8.27, 6.23, 39.51], [8.27, 9.32, 39.16], [6.71, 7.49, 37.23], [6.7, 10.52, 36.78], [8.27, 8.77, 34.71], [6.7, 6.14, 34.33], [6.74, 10.07, 32.19], [8.27, 7.41, 32.03], [6.75, 5.69, 29.89], [6.31, 8.68, 29.4], [3.57, 0.58, 39.51], [3.57, 3.66, 39.16], [2.01, 1.83, 37.23], [2.0, 4.86, 36.78], [3.57, 3.11, 34.71], [2.0, 0.49, 34.33], [2.02, 4.41, 32.3], [3.6, 1.78, 31.89], [1.94, 0.15, 29.81], [2.28, 3.12, 29.5], [5.14, 6.23, 39.51], [5.13, 9.32, 39.16], [3.57, 7.49, 37.23], [3.57, 10.52, 36.78], [5.14, 8.77, 34.71], [3.57, 6.14, 34.33], [3.59, 10.08, 32.2], [5.12, 7.45, 31.96], [3.59, 5.82, 29.9], [3.11, 8.76, 29.38], [0.44, 0.58, 39.51], [0.43, 3.66, 39.16], [8.27, 1.83, 37.23], [8.27, 4.86, 36.78], [0.44, 3.11, 34.71], [8.27, 0.49, 34.33], [8.27, 4.36, 32.29], [0.44, 1.8, 31.87], [8.19, 11.27, 29.56], [8.41, 2.96, 29.53], [2.0, 6.23, 39.51], [2.0, 9.32, 39.16], [0.44, 7.49, 37.23], [0.44, 10.52, 36.78], [2.0, 8.77, 34.71], [0.44, 6.14, 34.33], [0.43, 10.1, 32.25], [1.97, 7.47, 31.95], [0.48, 5.65, 29.98], [9.39, 8.6, 29.66]], "largest_force_eV_per_A": 0.021}, "notes_on_the_results": {"warnings": ["Alone, the slab of CdAs₂ has states deep in its gap, as a face that isn't fully reconstructed does. Its bare levels, the dipole and the work may therefore be far from a real surface's, and so may the line-up where the crystals hardly bond.", "The Fermi level has reached r²SCAN's own conduction band, whose carriers hold it back, so the barriers are less sure. The edges are read just behind the relaxed atoms.", "The joined cell has rearranged, moving an atom of As in CdAs₂ by 2.2 Å, and another search could end elsewhere.", "The crystals have begun to react or mix, and the values include that. These atoms have lost at least half of their shortest bonds to their own crystal, and are bonded to the other: 2 As of CdAs₂ (from As to Hf) and 1 As of CdAs₂ (from Cd to Hf)."]}, "run_times": ["structure search with the learned potential PET-MAD and D3 (156 atoms): 313 s on 16 vCPUs (AMD EPYC).", "r²SCAN+rVV10 potentials and edges of a bulk crystal in our DFT code (6 atoms): 7 s on 16 vCPUs (AMD EPYC).", "HSE06 band edges of a bulk crystal in our DFT code (6 atoms): 24 s on 16 vCPUs (AMD EPYC).", "r²SCAN+rVV10 relaxation of a slab in our DFT code, 3 runs (60 to 156 atoms): 144 to 894 s each on 16 vCPUs (Intel Xeon).", "r²SCAN+rVV10 single point of a slab in our DFT code (156 atoms): 479 s on 60 vCPUs (AMD EPYC).", "r²SCAN+rVV10 single point of a slab in our DFT code, 2 runs (60 to 96 atoms): 138 to 737 s each on 16 vCPUs (AMD EPYC, Intel Xeon)."]}